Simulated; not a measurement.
{"title": "Ordered monolayers of R–NH₂ (R = octyl) on bare Au(111)", "method": "Plane-wave PAW DFT in VASP 6.6.1, at 0 K with no vibrations. rev-vdW-DF2 relaxed the structures, and r²SCAN+rVV10, optB88-vdW and BEEF-vdW are single points on those. The three vdW-DFs use VASP's recommended PAW datasets at 500 eV, and r²SCAN+rVV10 harder ones at 600 eV. The single points have real-space projectors, a dipole correction and on a metal a finer mesh of k-points than the relaxations. Smearing is Gaussian, of 0.15 eV on a metal and otherwise 0.03, and energies are extrapolated to none. At each density, rigid molecules with extended chains were packed from random starts, the learned potential PET-MAD-S with D3 relaxed and varied the best of those, and DFT relaxed the lowest few. The free molecule is the lowest of up to four conformers, with its chain extended.", "known_errors": "This kind of calculation missed our marks against measured monolayers, each of which was compared at its measured density, or else at the one with the lowest energy per molecule. For 33 layers the change of work function was off by 0.5 to 0.6 eV (69 to 87%, by the functional), mostly too negative, which is about as poor as guessing one value. Only 8 of those were measured from a clean face, and there rev-vdW-DF2 was off by 0.4 eV (56%). The tilts of 22 were off by 23° (109%), mostly too large. The thicknesses of 13 were off by 18%, and the densities of 18 by 19%, both mostly too small. The energies are unchecked. A second, harder search of 55 random layers found a packing over 0.1 eV lower for 3 of them, by up to 0.3 eV (16%). It moved their changes of work function, which depend strongly on the packing, by about 0.14 eV (12%) on average, and by up to 1.6 eV. Finer k-points moved 16 layers' energies by at most 0.02 eV (0.3% on average). The layer is a perfect crystal with at most three molecules in its cell, on a flat face. So small a cell can space the heads unevenly, which overstates a layer's crowding. A real layer has disordered chains, domains and pinholes, and may rebuild the face, as thiolates do on Cu, Ag and Au by binding adatoms. The search started from the stated form of the head, with acidic protons free to move, so another form may be lower. No barrier to forming the layer, or to its falling apart, was calculated. The energies leave out the entropy that a gas loses on binding, and any solvent, so they don't by themselves say which density forms. ", "face": {"name": "bare Au(111)", "made": "The slab was cut from the bulk crystal, with 4 atomic layers. The lowest 2 are held at the bulk's places. It keeps the lattice constants of r²SCAN+rVV10, and was relaxed again in each layer's own cell.", "caveat": "The slab lacks the real face's herringbone reconstruction."}, "molecule": {"formula": "C₈H₁₉N", "smiles": "NCCCCCCCC", "R": "octyl"}, "equation": "R–NH₂ → RNH₂*", "notation": "* marks what is on the face, and a negative energy is downhill from the clean face and the gas. A tilt is from the face's normal, and the thickness runs from the clean face's highest atom to each molecule's highest, both other than H, and is averaged over the cell's molecules. The change of work function is that of the vacuum level over the face, against that under the slab.", "layers": [{"molecules_per_nm²": 5.49, "area_per_molecule_Å²": 18.2, "molecules_in_the_cell": 2, "k_points": "6×9", "energy_of_the_equation_per_molecule_eV": {"rev-vdW-DF2": -1.18, "r²SCAN+rVV10": -1.29, "optB88-vdW": -1.49, "BEEF-vdW": -0.67}, "energy_per_area_in_rev-vdW-DF2_eV_per_nm²": -6.5, "change_of_work_function_eV": {"rev-vdW-DF2": -2.13, "r²SCAN+rVV10": -2.11, "optB88-vdW": -2.12, "BEEF-vdW": -2.03}, "work_function_of_the_clean_slab_eV": {"rev-vdW-DF2": 5.48, "r²SCAN+rVV10": 5.28, "optB88-vdW": 5.49, "BEEF-vdW": 5.37}, "tilt_of_each_tail_degrees": [27, 27], "thickness_Å": 11.8, "gauche_bonds_within_the_cell's_tails": 0, "each_molecule's_bonds_to_the_face_Å": ["none", "N–Au 2.37"], "packings_relaxed_with_the_potential": 80, "DFT's_other_packings_above_it_eV_per_molecule": [0.05, 0.22], "notes_on_the_results": {"doubts": ["Not every molecule has a bond to the face, going by distances."]}}, {"molecules_per_nm²": 4.58, "area_per_molecule_Å²": 21.8, "molecules_in_the_cell": 1, "k_points": "9×9", "energy_of_the_equation_per_molecule_eV": {"rev-vdW-DF2": -1.08, "r²SCAN+rVV10": -1.15, "optB88-vdW": -1.37, "BEEF-vdW": -0.71}, "energy_per_area_in_rev-vdW-DF2_eV_per_nm²": -4.9, "change_of_work_function_eV": {"rev-vdW-DF2": -2.77, "r²SCAN+rVV10": -2.75, "optB88-vdW": -2.76, "BEEF-vdW": -2.65}, "work_function_of_the_clean_slab_eV": {"rev-vdW-DF2": 5.44, "r²SCAN+rVV10": 5.25, "optB88-vdW": 5.46, "BEEF-vdW": 5.34}, "tilt_of_each_tail_degrees": [36], "thickness_Å": 10.8, "gauche_bonds_within_the_cell's_tails": 0, "each_molecule's_bonds_to_the_face_Å": ["N–Au 2.51"], "packings_relaxed_with_the_potential": 58, "DFT's_other_packings_above_it_eV_per_molecule": [0.04, 0.11]}, {"molecules_per_nm²": 3.92, "area_per_molecule_Å²": 25.5, "molecules_in_the_cell": 2, "k_points": "6×6", "energy_of_the_equation_per_molecule_eV": {"rev-vdW-DF2": -1.18, "r²SCAN+rVV10": -1.29, "optB88-vdW": -1.46, "BEEF-vdW": -0.64}, "energy_per_area_in_rev-vdW-DF2_eV_per_nm²": -4.6, "change_of_work_function_eV": {"rev-vdW-DF2": -1.72, "r²SCAN+rVV10": -1.71, "optB88-vdW": -1.69, "BEEF-vdW": -1.62}, "work_function_of_the_clean_slab_eV": {"rev-vdW-DF2": 5.5, "r²SCAN+rVV10": 5.3, "optB88-vdW": 5.51, "BEEF-vdW": 5.39}, "tilt_of_each_tail_degrees": [49, 51], "thickness_Å": 9.0, "gauche_bonds_within_the_cell's_tails": 0, "each_molecule's_bonds_to_the_face_Å": ["none", "N–Au 2.37"], "packings_relaxed_with_the_potential": 80, "DFT's_other_packings_above_it_eV_per_molecule": [0.02, 0.05], "notes_on_the_results": {"doubts": ["Not every molecule has a bond to the face, going by distances."]}}], "between_the_densities": {"molecules_per_nm²_with_the_lowest_energy_per_molecule": {"rev-vdW-DF2": 5.49, "r²SCAN+rVV10": 3.92, "optB88-vdW": 5.49, "BEEF-vdW": 4.58}, "one_density_is_within_0.05_eV_of_the_lowest_in_every_method": true, "energy_of_each_added_molecule_eV": {"from 3.92 to 4.58 per nm²": {"rev-vdW-DF2": -0.4, "r²SCAN+rVV10": -0.3, "optB88-vdW": -0.8, "BEEF-vdW": -1.1}, "from 4.58 to 5.49 per nm²": {"rev-vdW-DF2": -1.7, "r²SCAN+rVV10": -1.9, "optB88-vdW": -2.1, "BEEF-vdW": -0.5}}, "note": "An added molecule's energy is a small difference between two layers, which magnifies their errors several times."}, "structure_of_one_layer": {"molecules_per_nm²": 4.58, "cell_Å": [[-0.0, 5.022, 0.0], [-4.349, -2.511, 0.0], [0.0, 0.0, 36.0]], "atoms_Å": ["Au -2.90 1.67 1.00 held", "Au -1.45 0.84 3.37 held", "Au -0.00 -0.01 5.76", "Au -2.87 1.67 8.16", "Au -1.45 -0.84 1.00 held", "Au 0.00 3.35 3.37 held", "Au -2.88 -0.01 5.75", "Au -1.40 -0.86 8.19", "Au 0.00 1.67 1.00 held", "Au -2.90 -1.67 3.37 held", "Au -1.44 2.52 5.75", "Au 0.03 1.67 8.14", "N -1.72 -0.69 10.67", "C -0.78 0.16 11.40", "C -1.22 0.58 12.80", "C -0.22 1.53 13.47", "C -0.65 2.00 14.86", "C 0.35 2.95 15.51", "C -0.08 3.44 16.90", "C 0.93 4.39 17.54", "C 0.52 4.87 18.93", "H -1.81 -1.63 11.06", "H -2.66 -0.27 10.60", "H -0.61 1.06 10.77", "H 0.19 -0.37 11.43", "H -2.21 1.08 12.74", "H -1.37 -0.31 13.44", "H -0.06 2.41 12.81", "H 0.77 1.03 13.54", "H -1.64 2.50 14.78", "H -0.81 1.12 15.51", "H 1.33 2.45 15.59", "H 0.51 3.83 14.85", "H -0.23 2.57 17.56", "H -1.06 3.94 16.83", "H 1.08 5.26 16.87", "H 1.91 3.89 17.59", "H 0.41 4.02 19.62", "H -0.45 5.40 18.89", "H 1.26 5.56 19.36"]}, "run_times": ["rev-vdW-DF2 relaxation of a molecule in VASP, with the learned potential PET-MAD-S choosing the steps, 2 runs (28 atoms): 209 to 240 s each on 32 vCPUs (AMD EPYC, Intel Xeon).", "single points of a molecule in VASP, in rev-vdW-DF2, optB88-vdW, BEEF-vdW (28 atoms): 288 s on 32 vCPUs (AMD EPYC).", "single points of a molecule in VASP, in r²SCAN+rVV10 (28 atoms): 267 s on 32 vCPUs (AMD EPYC).", "search over packings with the learned potential PET-MAD-S and D3, 2 runs (76 to 84 atoms): 356 to 465 s each on 32 vCPUs (AMD EPYC).", "rev-vdW-DF2 relaxation in VASP, with the learned potential PET-MAD-S choosing the steps, 6 runs (76 to 84 atoms): 954 to 3,164 s each on 32 vCPUs (AMD EPYC, Intel Xeon).", "rev-vdW-DF2 relaxation in VASP, with the learned potential PET-MAD-S choosing the steps, 10 runs (12 to 40 atoms): 327 to 1,645 s each on 16 vCPUs (AMD EPYC).", "single points in VASP, in rev-vdW-DF2, optB88-vdW, BEEF-vdW, 3 runs (76 to 84 atoms): 987 to 2,234 s each on 32 vCPUs (AMD EPYC).", "single points in VASP, in r²SCAN+rVV10, 6 runs (12 to 84 atoms): 898 to 5,222 s each on 32 vCPUs (AMD EPYC).", "single points in VASP, in rev-vdW-DF2, with spin, 2 runs (76 to 84 atoms): 596 to 865 s each on 32 vCPUs (AMD EPYC, Intel Xeon).", "single points in VASP, in rev-vdW-DF2, optB88-vdW, BEEF-vdW, 5 runs (12 to 40 atoms): 1,246 to 2,278 s each on 16 vCPUs (AMD EPYC).", "search over packings with the learned potential PET-MAD-S and D3 (40 atoms): 129 s on 16 vCPUs (AMD EPYC).", "single points in VASP, in rev-vdW-DF2, with spin (40 atoms): 435 s on 16 vCPUs (AMD EPYC)."]}